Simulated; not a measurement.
{"formula": "LaIrCN", "space_group": "P4/nmm", "property": "plasma frequency and Fermi velocity", "method": {"name": "r²SCAN", "program": "The DFT code and BoltzTraP2 26.3.1", "known_error": "In our tests on 28 metals, its plasma frequencies missed the measured ones by 13% in the median and were mostly too high, most of all in the magnets Fe and FeSn, at 1.7 and 2.6 times the measured."}, "notes": ["BoltzTraP2 interpolated the bands from 175 irreducible k-points. The sums over the Fermi surface are at 300 K, without spin–orbit coupling. The plasma frequency is Drude's, unscreened. All electrons are taken to have one mean free path λ, which isn't calculated. Correlations that make electrons heavier are left out."], "values": {"plasma_frequency_eV": 4.43, "rms_fermi_velocity_1e5_m_per_s": 6.3, "resistivity_times_mean_free_path_1e-16_ohm_m2": 16.3, "lowest_plasma_frequency_eV": 4.17, "highest_plasma_frequency_eV": 4.55, "resistivity_times_mean_free_path_along_best_axis_1e-16_ohm_m2": 15.2, "resistivity_times_mean_free_path_along_worst_axis_1e-16_ohm_m2": 18.9}, "structure": {"origin_choice": 2, "cell": {"a": 3.811, "c": 7.603}, "sites": [["La", "2c", 0.25, 0.25, 0.3279], ["Ir", "2a", 0.75, 0.25, 0], ["C", "2c", 0.25, 0.25, 0.8459], ["N", "2c", 0.25, 0.25, 0.6647]], "relaxed_in": "r²SCAN", "starting_structure": "a guess, made by putting other elements into a known structure and scaling its cell"}, "ground_state": {"method": "r²SCAN", "program": "dft", "energy_above_hull_meV_per_atom": 192, "magnetic_order": "none"}, "notes_on_the_results": {"notes": ["The plasma frequency is 4.55 eV in the ab plane and 4.17 along c, with a root mean square of 4.43. On their own k-mesh, these sums have 0.26 states per eV and atom at the Fermi level.", "The resistivity times λ is 15.2 × 10⁻¹⁶ Ω m² in the ab plane and 18.9 along c, with a harmonic mean of 16.3."]}, "run_times": {"this_property": ["r²SCAN single point with band energies, 2 runs (8 atoms, 384 k-points): 13 s (bands at 75 k-points) and 13 s (bands at 175 k-points) on 4 vCPUs (AMD EPYC).", "r²SCAN single point with band energies (8 atoms, 384 k-points, bands at 320 k-points): 8 s on 16 vCPUs (AMD EPYC).", "BoltzTraP2, band interpolation and Boltzmann transport, 2 runs (8 atoms, 4 bands): 3 s (75 irreducible k-points) and 4 s (175 irreducible k-points) on 4 vCPUs (AMD EPYC).", "Together these used 4.3 vCPU-minutes."]}}